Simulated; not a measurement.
{"series": "Tensile strength of the (10-12)[1-210] symmetric tilt boundary of Ti (hcp) with guests, at 2.5 atoms per nm²", "what_changes": "the guest", "about": "These values are gathered from the members' own records, and the series may have further members that aren't given here. A pair of members is compared in the methods that have both. The methods disagree on it if two put it in opposite orders, each by more than any stated margin, and it's otherwise too close to tell if one is within that margin. Signs are counted likewise. A percentage is null where the mean size is within the margin. Agreement between methods doesn't show that they're right.", "quantities": [{"quantity": "the ideal tensile strength, in GPa", "methods_and_checks": ["Plane-wave PAW DFT in VASP 6.6.1 (our patched build, which its runs name), at 0 K, without vibrations or spin–orbit coupling. A periodic bicrystal is stretched along its boundaries' normal, with its width held at the bulk's and no shear strain, and its atoms are relaxed at each step. The strength is the highest normal stress on that path. r²SCAN, PBEsol and RPBE each have a path of their own, on their own lattice and with their own random shaking. The cell is too small for a crack or a dislocation to start locally, so this is an ideal strength, far above a real one. In our tests, other shaking and a finer k-mesh changed 15 strengths of six boundaries by a median 2%, but one by over 10% (Cu with Bi), and moved Cu's stresses before the peak by up to 9% of its strength, and Al's by about 5%. Merely rerunning an Ir boundary that rearranges changed its strength by up to 12%. Doubling the cell's narrow side lowered the strength of Mo's Σ5 (310) by 11%, and made the Σ3 (111) of Mo and W give way sooner too, but didn't change that of NiAl's Σ5 (310). A second code, our DFT code, with the unstretched cell's height and shear relaxed, gave seven r²SCAN strengths from 5% lower to 0.5% higher. This sort passed its lab check, of the sign of a guest's effect in metals, but with no margin. By the median of two or three boundaries, r²SCAN had the right sign for 36 of 37 pairs of guest and metal that mechanical tests find embrittled, and for 4 of 6 that they find strengthened. Three of those six changes are within 2% of zero, and it wrongly has Th weaken Ir by about 30%. Two more pairs had too few values. Most of the measurements are loose, and the strengths' sizes are unchecked."], "members": [{"member": "O as an interstitial", "r²SCAN": 18.9, "PBEsol": 18.9, "RPBE": 15.4}, {"member": "Cd in place of Ti", "note": "In r²SCAN, the boundary with Cd didn't converge from its second start of the spins.", "r²SCAN": 17.0, "PBEsol": 17.0, "RPBE": 14.2}], "agreement": {"margin": 0.9, "all methods": {"on_each_member's_sign": {"agree": 2, "disagree": 0}, "on_each_pair's_order": {"agree": 1, "disagree": 0}}, "PBEsol against r²SCAN": {"on_each_member's_sign": {"agree": 2, "disagree": 0}, "on_each_pair's_order": {"agree": 1, "disagree": 0}, "mean_difference": 0.0, "mean_absolute_difference_as_percent_of_the_mean_size": 0.0, "mean_absolute_difference_in_changes_between_members_as_percent_of_their_mean_size": 0.0}, "RPBE against r²SCAN": {"on_each_member's_sign": {"agree": 2, "disagree": 0}, "on_each_pair's_order": {"agree": 1, "disagree": 0}, "mean_difference": -3.15, "mean_absolute_difference_as_percent_of_the_mean_size": 17.5, "mean_absolute_difference_in_changes_between_members_as_percent_of_their_mean_size": 36.8}}}, {"quantity": "its change from that of the clean boundary, in per cent", "methods_and_checks": ["Plane-wave PAW DFT in VASP 6.6.1 (our patched build, which its runs name), at 0 K, without vibrations or spin–orbit coupling. A periodic bicrystal is stretched along its boundaries' normal, with its width held at the bulk's and no shear strain, and its atoms are relaxed at each step. The strength is the highest normal stress on that path. r²SCAN, PBEsol and RPBE each have a path of their own, on their own lattice and with their own random shaking. The cell is too small for a crack or a dislocation to start locally, so this is an ideal strength, far above a real one. In our tests, other shaking and a finer k-mesh changed 15 strengths of six boundaries by a median 2%, but one by over 10% (Cu with Bi), and moved Cu's stresses before the peak by up to 9% of its strength, and Al's by about 5%. Merely rerunning an Ir boundary that rearranges changed its strength by up to 12%. Doubling the cell's narrow side lowered the strength of Mo's Σ5 (310) by 11%, and made the Σ3 (111) of Mo and W give way sooner too, but didn't change that of NiAl's Σ5 (310). A second code, our DFT code, with the unstretched cell's height and shear relaxed, gave seven r²SCAN strengths from 5% lower to 0.5% higher. This sort passed its lab check, of the sign of a guest's effect in metals, but with no margin. By the median of two or three boundaries, r²SCAN had the right sign for 36 of 37 pairs of guest and metal that mechanical tests find embrittled, and for 4 of 6 that they find strengthened. Three of those six changes are within 2% of zero, and it wrongly has Th weaken Ir by about 30%. Two more pairs had too few values. Most of the measurements are loose, and the strengths' sizes are unchecked."], "members": [{"member": "O as an interstitial", "r²SCAN": -2.1, "PBEsol": -0.1, "RPBE": -4.3}, {"member": "Cd in place of Ti", "note": "In r²SCAN, the boundary with Cd didn't converge from its second start of the spins.", "r²SCAN": -12.7, "PBEsol": -9.6, "RPBE": -11.0}], "agreement": {"margin": 10.0, "all methods": {"on_each_member's_sign": {"agree": 0, "disagree": 0, "too_close_to_tell": 2}, "on_each_pair's_order": {"agree": 0, "disagree": 0, "too_close_to_tell": 1}}, "PBEsol against r²SCAN": {"on_each_member's_sign": {"agree": 0, "disagree": 0, "too_close_to_tell": 2}, "on_each_pair's_order": {"agree": 0, "disagree": 0, "too_close_to_tell": 1}, "mean_difference": 2.55, "mean_absolute_difference_as_percent_of_the_mean_size": null, "mean_absolute_difference_in_changes_between_members_as_percent_of_their_mean_size": 10.4}, "RPBE against r²SCAN": {"on_each_member's_sign": {"agree": 1, "disagree": 0, "too_close_to_tell": 1}, "on_each_pair's_order": {"agree": 0, "disagree": 0, "too_close_to_tell": 1}, "mean_difference": -0.25, "mean_absolute_difference_as_percent_of_the_mean_size": null, "mean_absolute_difference_in_changes_between_members_as_percent_of_their_mean_size": 36.8}}}]}